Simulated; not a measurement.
{"material": "I2₁3 Hg₃S₂Cl₂(100) on P4₂/mnm GeO₂(100)", "family": "junctions of semiconductors and insulators", "design": {"substrate": "GeO2", "film": "Hg3S2Cl2", "fit": 1}, "method": "One abrupt interface between two stoichiometric slabs in vacuum, at 0 K, with the film strained to the substrate. Indices are on the axes of each space group's standard setting. Each crystal was relaxed beforehand in r²SCAN+rVV10 in VASP. The learned potential PET-MAD ranked its faces and endings, and with D3 chose the arrangement, and but for magnetic metals and some other magnets set the film's thinning and inner displacements and each slab's far face, which DFT holds as they are. r²SCAN+rVV10 in our DFT code (PAW, 480 eV, dipole correction) relaxed up to 6 Å on each side of the interface, and the same atoms of each slab alone, for up to three pairs of endings. The values are those of the pair with the highest work of separation less the cost of its two cuts, which is the potential's less what the bare slabs gain in DFT. Band edges are those of the unstrained bulk crystals in HSE06, plus any spin–orbit shift from r²SCAN in VASP, lined up by the atoms' potentials in each slab's middle, and followed to the interface along any field there.", "check_against_measurements": {"summary": "The valence offsets were compared with published measurements on 103 pairs, whatever face was measured, and the conduction offsets on 40, many of them derived from measured gaps. They were 0.91 and 0.93 eV off (root mean square). Half of the valence offsets were within 0.38 eV, but 19 missed by over 1 eV, and the worst by 3.9 eV. Sorted afterwards, those with a face that is said to be made neutral by a partly filled plane, or with a warning of a field, did no better than predicting no change, and those with a gap of over 6 eV were about 1.2 eV off. The work and the dipole are unchecked. About a fifth of the library was added after this comparison: most of its magnets, ordered alloys and semimetals, every crystal of over 24 atoms, and those with Pr, Nd or a noble gas.", "properties": {"valence offset": {"bar": "missed, with a mean error in a change of 0.92 eV, against a bar of 0.35 and 1.76 for predicting no change", "least_change_taken_as_resolved": "0.95 eV"}, "conduction offset": {"bar": "missed, with a mean error in a change of 0.70 eV, against a bar of 0.35 and 1.42 for predicting no change", "least_change_taken_as_resolved": "0.95 eV"}}}, "warnings": ["Nothing tests how far the two crystals would react in time, or whether this interface could be grown. Other faces, endings or oxygen contents can give very different values."], "substrate": {"formula": "GeO2", "space_group": "P4_2/mnm", "lattice_lengths_A": [4.4, 4.4, 2.875], "face": "(100)", "cells_in_the_ending": 1, "outer_planes_before_relaxing": "O, Ge at 0.9 Å, O at 1.7 Å, O at 2.2 Å", "on_the_relaxed_bare_face": "each element's outermost atom lies at a depth of 0.0 Å for O and 1.0 Å for Ge", "hse06_gap_eV": 3.75, "r2scan_rvv10_gap_without_spin_orbit_coupling_eV": 2.51, "spin_orbit_coupling_included": true, "bare_ionisation_energy_eV": 9.58, "bare_electron_affinity_eV": 5.83}, "film": {"formula": "Hg3S2Cl2", "space_group": "I2_13", "lattice_lengths_A": [8.973, 8.973, 8.973], "face": "(100)", "cells_in_the_ending": 1, "outer_planes_before_relaxing": "Hg, Hg₂S₂ at 0.4 Å, S₂ at 0.6 Å, Hg at 1.0 Å", "on_the_relaxed_bare_face": "each element's outermost atom lies at a depth of 0.0 Å for S, 0.1 Å for Hg and 2.4 Å for Cl", "note": "The lattice lengths are the unstrained crystal's, and the bare levels the strained film's.", "hse06_gap_eV": 3.08, "r2scan_rvv10_gap_without_spin_orbit_coupling_eV": 2.38, "spin_orbit_coupling_included": true, "bare_ionisation_energy_eV": 6.97, "bare_electron_affinity_eV": 3.89}, "fit": "1 cell of Hg₃S₂Cl₂(100) on 6 of GeO₂(100), with [010] along [001], in 75.9 Å² and 214 atoms; the film is strained by −1.9% and −3.9% in the plane and +4.6% along its normal", "values": {"valence_offset_eV": 1.4, "conduction_offset_eV": 0.73, "work_of_separation_J_per_m2": 0.45, "shortest_distance_across_A": 2.51, "interface_dipole_eV": -1.22, "alignment": "staggered (type II), with the lower conduction edge in GeO₂ and the higher valence edge in Hg₃S₂Cl₂"}, "standard_errors": {}, "definitions": {"valence_offset_eV": "The film's valence edge less the substrate's.", "conduction_offset_eV": "The film's conduction edge less the substrate's.", "work_of_separation_J_per_m2": "The energy to part the interface into two relaxed slabs, with the film still strained.", "shortest_distance_across_A": "The shortest distance between an atom of the substrate and one of the film.", "interface_dipole_eV": "How far joining raises the film's levels against the substrate's, from where a common vacuum level puts them."}, "search": ["the learned potential PET-MAD, with D3's dispersion, relaxed 32 placings of 2 pairs of endings, and has a work of separation of 0.35 J/m² for this one", "GeO₂ ends, before relaxing and in one cell of its face, in O, Ge at 0.9 Å, O at 1.7 Å, O at 2.2 Å", "Hg₃S₂Cl₂ ends, before relaxing and in one cell of its face, in Hg, Hg₂S₂ at 0.4 Å, S₂ at 0.6 Å, Hg at 1.0 Å", "Hg₃S₂Cl₂ is chiral, and the search may have laid it in either hand"], "other_endings": ["in the same DFT with Hg₃S₂Cl₂ ending in Hg₂Cl₄, Hg at 1.9 Å, Hg₂S₂ at 2.3 Å, S₂ at 2.5 Å, which ranks 0.04 J/m² behind: valence offset +1.48 eV, conduction offset +0.80 eV, dipole −0.34 eV and work of separation 0.41 J/m², with a bare ionisation energy of 7.77 eV for Hg₃S₂Cl₂ and Hg–O nearest across (its joined cell's furthest atom, of Cl, moved 0.64 Å; less sure, for a rearranged bare slab)"], "bonding": "shortest distance across 2.51 Å (Hg–O, the film's atom first); contacts within 1.17 times their covalent radii and 0.7 Å of both atoms' shortest: S–Ge 1.3 per nm² at 2.52 Å", "structure": {"cell_A": [[8.626, 0.0, 0.0], [0.0, 8.799, 0.0], [0.0, 0.0, 56.0]], "symbols": "O Ge O O Ge O O Ge O O Ge O O Ge O O Ge O O Ge O O Ge O O Ge O O Ge O O Ge O O Ge O O Ge O O Ge O O Ge O O Ge O O Ge O O Ge O O Ge O O Ge O O Ge O O Ge O O Ge O O Ge O O Ge O O Ge O O Ge O O Ge O O Ge O O Ge O O Ge O O Ge O O Ge O O Ge O O Ge O O Ge O O Ge O O Ge O O Ge O O Ge O O Ge O O Ge O O Ge O O Ge O O Ge O O Ge O O Ge O O Ge O Cl Cl Hg Hg Cl Cl Hg S S Hg Hg S S Hg Cl Cl Hg Hg Cl Cl Hg S S Hg Hg S S Hg Cl Cl Hg Hg Cl Cl Hg S S Hg Hg S S Hg Cl Cl Hg Hg Cl Cl Hg S S Hg Hg S S Hg Cl Cl Hg Hg Cl Cl Hg S S Hg Hg S S Hg", "substrate_atoms": 144, "positions_from_the_learned_potential_A": [[8.62, 1.6, 7.27], [1.44, 2.12, 8.24], [0.0, 3.2, 9.01], [1.44, 0.92, 9.62], [0.0, 0.0, 10.44], [1.44, 3.54, 11.28], [8.63, 1.34, 11.79], [1.44, 2.2, 12.64], [0.0, 3.06, 13.5], [1.44, 0.86, 13.99], [0.0, 0.0, 14.84], [1.44, 3.54, 15.7], [0.0, 1.34, 16.19], [1.44, 2.2, 17.04], [0.0, 3.06, 17.9], [1.44, 0.86, 18.39], [0.0, 0.0, 19.24], [1.44, 3.54, 20.1], [8.62, 1.34, 20.62], [1.44, 2.2, 21.43], [0.0, 3.11, 22.27], [1.44, 1.0, 22.87], [8.62, 8.7, 23.57], [1.43, 3.83, 24.61], [8.62, 6.0, 7.27], [1.44, 6.52, 8.24], [0.0, 7.6, 9.01], [1.44, 5.32, 9.62], [0.0, 4.4, 10.44], [1.44, 7.94, 11.28], [8.63, 5.74, 11.79], [1.44, 6.6, 12.64], [0.0, 7.46, 13.5], [1.44, 5.26, 13.99], [0.0, 4.4, 14.84], [1.44, 7.94, 15.7], [0.0, 5.74, 16.19], [1.44, 6.6, 17.04], [0.0, 7.46, 17.9], [1.44, 5.26, 18.39], [0.0, 4.4, 19.24], [1.44, 7.94, 20.08], [8.61, 5.74, 20.6], [1.44, 6.58, 21.39], [0.02, 7.52, 22.21], [1.44, 5.41, 22.85], [8.63, 4.35, 23.61], [1.44, 8.16, 24.55], [2.87, 1.6, 7.27], [4.31, 2.12, 8.24], [2.88, 3.2, 9.01], [4.31, 0.92, 9.62], [2.88, 0.0, 10.44], [4.31, 3.54, 11.28], [2.88, 1.34, 11.79], [4.31, 2.2, 12.64], [2.88, 3.06, 13.5], [4.31, 0.86, 13.99], [2.88, 0.0, 14.84], [4.31, 3.54, 15.7], [2.88, 1.34, 16.19], [4.31, 2.2, 17.04], [2.88, 3.06, 17.9], [4.31, 0.86, 18.39], [2.88, 0.0, 19.24], [4.32, 3.54, 20.11], [2.88, 1.34, 20.62], [4.32, 2.21, 21.46], [2.87, 3.12, 22.27], [4.29, 1.02, 22.93], [2.88, 8.71, 23.57], [4.29, 3.82, 24.64], [2.87, 6.0, 7.27], [4.31, 6.52, 8.24], [2.88, 7.6, 9.01], [4.31, 5.32, 9.62], [2.88, 4.4, 10.44], [4.31, 7.94, 11.28], [2.88, 5.74, 11.79], [4.31, 6.6, 12.64], [2.88, 7.46, 13.5], [4.31, 5.26, 13.99], [2.88, 4.4, 14.84], [4.31, 7.94, 15.7], [2.88, 5.74, 16.19], [4.31, 6.6, 17.04], [2.88, 7.46, 17.9], [4.31, 5.26, 18.39], [2.88, 4.4, 19.24], [4.32, 7.95, 20.1], [2.89, 5.74, 20.6], [4.34, 6.63, 21.46], [2.86, 7.51, 22.22], [4.31, 5.4, 22.89], [2.87, 4.35, 23.62], [4.22, 8.08, 24.59], [5.75, 1.6, 7.27], [7.19, 2.12, 8.24], [5.75, 3.2, 9.01], [7.19, 0.92, 9.62], [5.75, 0.0, 10.44], [7.19, 3.54, 11.28], [5.75, 1.34, 11.79], [7.19, 2.2, 12.64], [5.75, 3.06, 13.5], [7.19, 0.86, 13.99], [5.75, 0.0, 14.84], [7.19, 3.54, 15.7], [5.75, 1.34, 16.19], [7.19, 2.2, 17.04], [5.75, 3.06, 17.9], [7.19, 0.86, 18.39], [5.75, 0.0, 19.24], [7.18, 3.54, 20.11], [5.75, 1.34, 20.64], [7.18, 2.2, 21.46], [5.75, 3.11, 22.31], [7.21, 1.01, 22.93], [5.75, 0.0, 23.82], [7.21, 3.86, 24.64], [5.75, 6.0, 7.27], [7.19, 6.52, 8.24], [5.75, 7.6, 9.01], [7.19, 5.32, 9.62], [5.75, 4.4, 10.44], [7.19, 7.94, 11.28], [5.75, 5.74, 11.79], [7.19, 6.6, 12.64], [5.75, 7.46, 13.5], [7.19, 5.26, 13.99], [5.75, 4.4, 14.84], [7.19, 7.94, 15.7], [5.75, 5.74, 16.19], [7.19, 6.6, 17.04], [5.75, 7.46, 17.9], [7.19, 5.26, 18.39], [5.75, 4.4, 19.24], [7.18, 7.95, 20.1], [5.75, 5.75, 20.61], [7.16, 6.63, 21.45], [5.75, 7.56, 22.31], [7.19, 5.4, 22.86], [5.75, 4.35, 23.67], [7.28, 8.02, 24.54], [8.2, 3.84, 48.73], [3.53, 3.21, 48.49], [3.44, 5.54, 47.98], [0.52, 2.12, 47.43], [3.97, 7.84, 48.34], [8.46, 8.35, 48.04], [6.27, 8.13, 46.46], [6.31, 1.73, 45.98], [5.95, 5.74, 46.03], [3.93, 1.94, 45.79], [8.33, 5.35, 46.08], [1.63, 1.51, 45.39], [2.04, 5.56, 45.74], [1.82, 7.92, 45.5], [4.11, 8.25, 43.68], [8.14, 7.91, 43.73], [6.67, 1.53, 43.56], [5.68, 5.92, 43.58], [8.27, 3.88, 43.45], [4.04, 3.57, 43.45], [1.84, 3.73, 41.68], [2.04, 6.12, 41.3], [1.64, 1.33, 41.3], [8.28, 6.45, 41.22], [4.02, 0.99, 41.21], [5.89, 6.09, 41.15], [6.41, 1.35, 41.15], [6.16, 3.72, 40.76], [8.37, 3.87, 39.0], [3.93, 3.57, 39.0], [2.32, 5.93, 38.88], [1.35, 1.51, 38.88], [3.96, 8.28, 38.76], [8.35, 7.97, 38.76], [6.16, 8.13, 36.99], [6.35, 1.72, 36.61], [5.95, 5.73, 36.61], [3.97, 2.05, 36.52], [8.34, 5.39, 36.52], [1.58, 1.69, 36.46], [2.1, 5.75, 36.46], [1.85, 8.12, 36.06], [4.06, 8.27, 34.3], [8.24, 7.97, 34.31], [6.64, 1.53, 34.19], [5.67, 5.91, 34.19], [8.27, 3.88, 34.07], [4.04, 3.57, 34.06], [1.84, 3.73, 32.3], [2.04, 6.12, 31.92], [1.64, 1.33, 31.91], [8.28, 6.45, 31.83], [4.02, 0.99, 31.83], [5.89, 6.12, 31.78], [6.4, 1.35, 31.79], [6.08, 3.73, 31.33], [8.35, 3.84, 29.73], [3.95, 3.46, 29.53], [2.39, 5.87, 29.53], [1.36, 1.54, 29.52], [3.88, 8.33, 29.31], [8.27, 8.05, 29.35], [5.88, 7.94, 27.07], [6.02, 1.33, 26.04], [5.82, 5.62, 27.38], [3.84, 1.96, 26.72], [8.14, 5.47, 27.35], [1.47, 1.74, 27.1], [1.93, 5.73, 27.15], [1.68, 8.12, 27.06]], "relaxed_positions_A": [[8.62, 1.6, 7.27], [1.44, 2.12, 8.24], [0.0, 3.2, 9.01], [1.44, 0.92, 9.62], [0.0, 0.0, 10.44], [1.44, 3.54, 11.28], [8.63, 1.34, 11.79], [1.44, 2.2, 12.64], [0.0, 3.06, 13.5], [1.44, 0.86, 13.99], [0.0, 0.0, 14.84], [1.44, 3.54, 15.7], [0.0, 1.34, 16.19], [1.44, 2.2, 17.04], [0.0, 3.06, 17.9], [1.44, 0.86, 18.39], [0.0, 0.0, 19.24], [1.44, 3.53, 20.08], [8.62, 1.33, 20.6], [1.44, 2.2, 21.42], [0.01, 3.12, 22.23], [1.44, 1.0, 22.85], [8.62, 8.7, 23.55], [1.43, 3.79, 24.56], [8.62, 6.0, 7.27], [1.44, 6.52, 8.24], [0.0, 7.6, 9.01], [1.44, 5.32, 9.62], [0.0, 4.4, 10.44], [1.44, 7.94, 11.28], [8.63, 5.74, 11.79], [1.44, 6.6, 12.64], [0.0, 7.46, 13.5], [1.44, 5.26, 13.99], [0.0, 4.4, 14.84], [1.44, 7.94, 15.7], [0.0, 5.74, 16.19], [1.44, 6.6, 17.04], [0.0, 7.46, 17.9], [1.44, 5.26, 18.39], [0.0, 4.4, 19.24], [1.44, 7.93, 20.06], [8.61, 5.73, 20.59], [1.44, 6.57, 21.38], [0.02, 7.52, 22.19], [1.44, 5.4, 22.84], [8.63, 4.33, 23.58], [1.44, 8.13, 24.51], [2.87, 1.6, 7.27], [4.31, 2.12, 8.24], [2.88, 3.2, 9.01], [4.31, 0.92, 9.62], [2.88, 0.0, 10.44], [4.31, 3.54, 11.28], [2.88, 1.34, 11.79], [4.31, 2.2, 12.64], [2.88, 3.06, 13.5], [4.31, 0.86, 13.99], [2.88, 0.0, 14.84], [4.31, 3.54, 15.7], [2.88, 1.34, 16.19], [4.31, 2.2, 17.04], [2.88, 3.06, 17.9], [4.31, 0.86, 18.39], [2.88, 0.0, 19.24], [4.32, 3.53, 20.09], [2.88, 1.33, 20.61], [4.32, 2.2, 21.46], [2.87, 3.12, 22.24], [4.29, 1.01, 22.91], [2.88, 8.7, 23.55], [4.26, 3.74, 24.6], [2.87, 6.0, 7.27], [4.31, 6.52, 8.24], [2.88, 7.6, 9.01], [4.31, 5.32, 9.62], [2.88, 4.4, 10.44], [4.31, 7.94, 11.28], [2.88, 5.74, 11.79], [4.31, 6.6, 12.64], [2.88, 7.46, 13.5], [4.31, 5.26, 13.99], [2.88, 4.4, 14.84], [4.31, 7.94, 15.7], [2.88, 5.74, 16.19], [4.31, 6.6, 17.04], [2.88, 7.46, 17.9], [4.31, 5.26, 18.39], [2.88, 4.4, 19.24], [4.32, 7.94, 20.08], [2.89, 5.73, 20.6], [4.34, 6.63, 21.46], [2.86, 7.51, 22.19], [4.31, 5.4, 22.89], [2.87, 4.34, 23.6], [4.22, 8.05, 24.55], [5.75, 1.6, 7.27], [7.19, 2.12, 8.24], [5.75, 3.2, 9.01], [7.19, 0.92, 9.62], [5.75, 0.0, 10.44], [7.19, 3.54, 11.28], [5.75, 1.34, 11.79], [7.19, 2.2, 12.64], [5.75, 3.06, 13.5], [7.19, 0.86, 13.99], [5.75, 0.0, 14.84], [7.19, 3.54, 15.7], [5.75, 1.34, 16.19], [7.19, 2.2, 17.04], [5.75, 3.06, 17.9], [7.19, 0.86, 18.39], [5.75, 0.0, 19.24], [7.18, 3.53, 20.09], [5.75, 1.33, 20.62], [7.18, 2.2, 21.46], [5.75, 3.12, 22.3], [7.21, 1.0, 22.91], [5.75, 0.02, 23.85], [7.23, 3.75, 24.58], [5.75, 6.0, 7.27], [7.19, 6.52, 8.24], [5.75, 7.6, 9.01], [7.19, 5.32, 9.62], [5.75, 4.4, 10.44], [7.19, 7.94, 11.28], [5.75, 5.74, 11.79], [7.19, 6.6, 12.64], [5.75, 7.46, 13.5], [7.19, 5.26, 13.99], [5.75, 4.4, 14.84], [7.19, 7.94, 15.7], [5.75, 5.74, 16.19], [7.19, 6.6, 17.04], [5.75, 7.46, 17.9], [7.19, 5.26, 18.39], [5.75, 4.4, 19.24], [7.18, 7.94, 20.08], [5.75, 5.74, 20.61], [7.16, 6.63, 21.47], [5.75, 7.56, 22.3], [7.19, 5.4, 22.87], [5.75, 4.34, 23.7], [7.28, 8.01, 24.51], [8.13, 3.8, 48.53], [3.46, 3.17, 48.29], [3.38, 5.5, 47.78], [0.46, 2.09, 47.23], [3.9, 7.8, 48.14], [8.39, 8.31, 47.84], [6.2, 8.09, 46.25], [6.24, 1.7, 45.77], [5.89, 5.7, 45.83], [3.87, 1.9, 45.59], [8.26, 5.31, 45.88], [1.56, 1.47, 45.18], [1.97, 5.52, 45.54], [1.76, 7.88, 45.29], [4.04, 8.21, 43.48], [8.07, 7.87, 43.53], [6.61, 1.49, 43.36], [5.61, 5.88, 43.38], [8.2, 3.84, 43.25], [3.97, 3.53, 43.25], [1.78, 3.69, 41.48], [1.97, 6.08, 41.1], [1.58, 1.29, 41.1], [8.21, 6.41, 41.01], [3.96, 0.95, 41.01], [5.83, 6.05, 40.95], [6.34, 1.31, 40.95], [6.09, 3.68, 40.55], [8.31, 3.83, 38.79], [3.86, 3.53, 38.8], [2.26, 5.89, 38.68], [1.29, 1.48, 38.68], [3.89, 8.24, 38.56], [8.29, 7.93, 38.56], [6.09, 8.09, 36.79], [6.28, 1.69, 36.41], [5.89, 5.69, 36.4], [3.9, 2.01, 36.32], [8.27, 5.35, 36.32], [1.52, 1.65, 36.26], [2.03, 5.71, 36.26], [1.78, 8.08, 35.86], [4.0, 8.23, 34.1], [8.18, 7.93, 34.11], [6.57, 1.49, 33.99], [5.6, 5.87, 33.99], [8.2, 3.84, 33.86], [3.97, 3.53, 33.86], [1.78, 3.69, 32.1], [1.97, 6.08, 31.71], [1.58, 1.29, 31.71], [8.21, 6.41, 31.63], [3.96, 0.95, 31.63], [5.82, 6.08, 31.58], [6.34, 1.31, 31.58], [6.03, 3.69, 31.18], [8.26, 3.87, 29.48], [3.91, 3.41, 29.27], [2.3, 5.77, 29.35], [1.28, 1.59, 29.35], [3.87, 8.27, 29.1], [8.13, 8.0, 29.09], [5.84, 7.9, 26.97], [5.98, 1.33, 25.98], [5.79, 5.54, 26.8], [3.78, 1.95, 26.63], [8.12, 5.44, 27.01], [1.4, 1.72, 26.94], [1.91, 5.71, 26.96], [1.64, 8.1, 27.01]], "largest_force_eV_per_A": 0.131}, "run_times": ["structure search with the learned potential PET-MAD and D3 (214 atoms): 910 s on 16 vCPUs (AMD EPYC).", "r²SCAN+rVV10 potentials and edges of a bulk crystal in our DFT code, 2 runs (6 to 14 atoms): 4 to 8 s each on 16 vCPUs (AMD EPYC).", "HSE06 band edges of a bulk crystal in our DFT code, 2 runs (6 to 14 atoms): 5 to 32 s each on 16 vCPUs (AMD EPYC).", "r²SCAN+rVV10 relaxation of a slab in our DFT code, 5 runs (70 to 214 atoms): 111 to 1,007 s each on 16 vCPUs (AMD EPYC, Intel Xeon).", "r²SCAN+rVV10 single point of a slab in our DFT code, 2 runs (214 atoms): 248 to 277 s each on 60 vCPUs (AMD EPYC).", "r²SCAN+rVV10 single point of a slab in our DFT code, 3 runs (70 to 144 atoms): 69 to 218 s each on 16 vCPUs (AMD EPYC, Intel Xeon)."]}